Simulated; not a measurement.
{"material": "amorphous Si₅₆Y₄₄ oxide", "family": "silicate, aluminate and oxynitride glasses", "design": {"Al": 0, "Mg": 0, "Sr": 0, "La": 0, "Y": 44, "Sc": 0, "Ta": 0, "Ti": 0, "nitrogen": 0}, "nominal_atomic_percent": {"Si": 20.14, "Y": 15.83, "O": 64.03}, "method": "One small cell of this glass, which a learned potential quenched from the melt. r²SCAN in the DFT code relaxed the atoms without spin, in a cell whose volume the potential had set, and HSE06 was run on the result. A gap lies between a cell's highest filled and lowest empty levels at Γ, so tail and defect states count. The formation energy is from the elements' crystals and O₂ and N₂ molecules, with no correction. The quench is many orders of magnitude faster than any real melt's, and the glass has no hydrogen or pores, so a deposited film may be denser or lighter. This composition may crystallise or unmix when it is really melted.", "check_against_measurements": "None of these values has been checked against measurements.", "atoms_in_the_cell": {"O": 50, "Si": 16, "Y": 12}, "shows_crystalline_order": false, "formation_energy_ev_per_atom": -3.311, "r2scan_gap_ev": 4.403, "hse06_gap_ev": 5.47, "relaxation": {"converged": true, "steps": 7, "energy_change_ev": -0.119, "largest_force_left_ev_per_angstrom": 0.025}, "structure_from_the_learned_potential": {"cubic_cell_side_angstrom": 10.219, "positions_angstrom": {"O": [[8.852, 0.34, 9.613], [7.944, 0.246, 1.88], [3.391, 5.235, 0.143], [9.234, 9.279, 3.847], [6.75, 9.205, 4.029], [2.429, 1.91, 10.07], [0.362, 6.346, 3.255], [3.064, 4.497, 3.462], [6.809, 6.591, 5.724], [5.686, 4.479, 4.565], [2.89, 7.684, 1.443], [8.488, 1.229, 7.102], [9.972, 9.19, 7.687], [6.042, 5.252, 9.762], [5.759, 2.0, 7.012], [3.024, 1.665, 7.417], [9.337, 2.367, 1.086], [0.553, 1.476, 8.212], [3.79, 2.964, 5.452], [4.492, 3.919, 7.937], [8.145, 4.971, 4.053], [7.606, 4.178, 6.585], [0.059, 3.662, 3.335], [3.447, 5.567, 5.827], [5.021, 3.94, 1.612], [8.069, 7.848, 1.958], [4.32, 9.668, 9.24], [1.316, 7.01, 7.323], [0.581, 1.08, 3.35], [3.901, 7.394, 3.875], [3.238, 1.244, 2.746], [4.379, 0.041, 4.788], [8.955, 3.84, 9.102], [8.332, 2.102, 4.206], [0.838, 9.147, 1.863], [0.701, 4.556, 0.755], [8.283, 4.788, 1.241], [1.668, 3.801, 8.133], [4.666, 9.352, 2.198], [5.265, 6.662, 1.612], [1.559, 8.415, 9.536], [6.955, 2.125, 0.261], [0.527, 2.27, 5.516], [0.146, 5.213, 5.508], [1.534, 9.17, 4.529], [5.861, 1.525, 3.314], [9.68, 7.056, 9.416], [6.502, 8.17, 9.24], [5.996, 9.473, 6.993], [4.425, 7.553, 7.592]], "Si": [[5.319, 8.769, 8.35], [7.073, 5.089, 5.343], [4.918, 5.286, 0.716], [4.637, 0.491, 3.213], [7.908, 9.143, 2.876], [4.21, 7.732, 2.333], [1.948, 2.256, 8.564], [0.487, 7.912, 8.427], [4.301, 2.639, 7.0], [0.494, 9.632, 3.339], [9.919, 2.25, 4.102], [9.468, 0.464, 8.109], [9.439, 3.928, 0.467], [9.808, 5.107, 3.98], [4.005, 4.474, 4.746], [8.246, 1.202, 0.612]], "Y": [[2.391, 1.048, 4.991], [7.6, 6.836, 0.149], [2.643, 3.497, 1.563], [5.321, 8.048, 5.485], [2.805, 9.817, 0.476], [3.18, 5.758, 8.117], [9.861, 3.63, 7.057], [6.873, 0.805, 5.525], [6.703, 3.418, 8.619], [1.757, 6.895, 5.049], [6.939, 3.264, 2.515], [0.832, 7.002, 1.1]]}}, "structure_relaxed_by_dft": {"cubic_cell_side_angstrom": 10.219, "positions_angstrom": {"O": [[8.843, 0.31, 9.606], [7.943, 0.205, 1.872], [3.42, 5.23, 0.118], [9.228, 9.288, 3.869], [6.742, 9.097, 3.955], [2.45, 1.937, 10.072], [0.346, 6.349, 3.277], [3.065, 4.499, 3.472], [6.818, 6.557, 5.793], [5.685, 4.463, 4.593], [2.832, 7.658, 1.417], [8.501, 1.27, 7.123], [9.974, 9.209, 7.648], [6.063, 5.251, 9.754], [5.758, 1.979, 6.97], [3.037, 1.645, 7.43], [9.358, 2.327, 1.084], [0.565, 1.472, 8.253], [3.762, 2.979, 5.471], [4.502, 3.896, 7.944], [8.139, 4.975, 4.079], [7.629, 4.153, 6.597], [0.05, 3.678, 3.361], [3.481, 5.597, 5.822], [5.039, 3.967, 1.63], [8.242, 7.82, 1.899], [4.304, 9.72, 9.198], [1.348, 7.055, 7.3], [0.593, 1.106, 3.389], [3.867, 7.389, 3.861], [3.249, 1.301, 2.768], [4.35, 0.01, 4.77], [8.948, 3.824, 9.129], [8.336, 2.089, 4.217], [0.813, 9.226, 1.867], [0.691, 4.546, 0.759], [8.273, 4.741, 1.266], [1.674, 3.8, 8.132], [4.58, 9.362, 2.169], [5.242, 6.692, 1.586], [1.53, 8.461, 9.526], [6.968, 2.107, 0.281], [0.527, 2.298, 5.54], [0.139, 5.226, 5.529], [1.532, 9.19, 4.523], [5.869, 1.481, 3.309], [9.681, 7.059, 9.353], [6.487, 8.226, 9.267], [6.01, 9.457, 6.966], [4.438, 7.558, 7.617]], "Si": [[5.315, 8.799, 8.335], [7.075, 5.071, 5.372], [4.937, 5.295, 0.706], [4.617, 0.48, 3.212], [7.944, 9.084, 2.853], [4.148, 7.727, 2.313], [1.961, 2.262, 8.568], [0.495, 7.936, 8.399], [4.304, 2.62, 6.994], [0.485, 9.665, 3.356], [9.92, 2.272, 4.135], [9.472, 0.469, 8.12], [9.433, 3.902, 0.494], [9.796, 5.116, 4.008], [4.007, 4.473, 4.754], [8.255, 1.171, 0.618]], "Y": [[2.391, 1.06, 4.983], [7.602, 6.85, 0.08], [2.633, 3.528, 1.547], [5.318, 7.982, 5.483], [2.817, 9.835, 0.452], [3.209, 5.753, 8.105], [9.86, 3.637, 7.094], [6.902, 0.748, 5.529], [6.717, 3.37, 8.617], [1.749, 6.896, 5.037], [6.944, 3.24, 2.515], [0.701, 7.116, 1.126]]}}, "run_times": ["a learned potential's quench at 7 K/ps in LAMMPS, 4 melts to a run, 4 runs (403 atoms): 3,274 to 4,051 s each on 4 vCPUs (AMD EPYC).", "a learned potential's quench of 6 small cells in LAMMPS (78 atoms): 180 s on 4 vCPUs (AMD EPYC).", "r²SCAN relaxation, 6 runs (78 to 83 atoms): 26 to 98 s each on 16 vCPUs (Intel Xeon).", "r²SCAN single point, 6 runs (78 to 83 atoms): 7 to 13 s each on 16 vCPUs (Intel Xeon).", "HSE06 single point, 6 runs (78 to 83 atoms): 17 to 42 s each on 16 vCPUs (Intel Xeon)."]}